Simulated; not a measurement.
{"property": "binding of a point defect to a dislocation", "host": "Nb", "host_structure": "bcc", "dislocation": "1/2⟨111⟩ screw dislocation", "burgers_vector": "1/2⟨111⟩, 2.83 Å long", "line": "⟨111⟩", "defect": "Pt in place of Nb", "series": ["Substitutes for Nb, and its vacancy, at the 1/2⟨111⟩ screw dislocation in Nb, by defect", "Pt in place of Nb at the dislocations of Nb, by dislocation", "Substitutional Pt at the 1/2⟨111⟩ screw dislocation in bcc elements, by host"], "definition": "The defect's energy in the perfect crystal less that at its best place found at the core, each over the same cell without it, so that a positive value means attraction. The defect is defined by the atoms added and removed, and may take any shape.", "cell": "A periodic cell of 405 atoms, 8.5 Å long along the line, has two straight dislocations of opposite sign. Each lies 20 Å from the nearest other, and the cell was strained to cancel its mean normal stresses across the line, which leaves shear stresses of up to 0.1 GPa. One dislocation takes the defect.", "method": "Plane-wave PAW DFT in our DFT code, at 0 K, with no vibrations or spin–orbit coupling. Every run has a cutoff of 330 eV (the middle of its fade, and below the program's default for many elements) and Gaussian smearing of 0.25 eV. PBEsol relaxed the structures, at its own lattice. The values in r²SCAN and RPBE are single points on those, scaled to each one's own volume. Each supercell's energy follows our DFT code's search for lower electronic states, magnetic ones included. The reference is a perfect supercell of 216 atoms with the same length along the line. Forces are under 0.02 eV/Å, with the atoms over 11 Å across the line from the defect held, on a 1×1×2 k-mesh that is shifted by a quarter step. Half-shifted meshes of 2×2×7 and 3×3×7 in the two cells, run from the same moments with no new search, change PBEsol's binding by +0.04 eV, which is added to each method's value. They also decide between places within 0.08 eV.", "search": "At the core the learned potential PET-MAD made 31 relaxations, from unlike sites and from random leaps. DFT relaxed 5 structures: the lowest of those and some sites picked for their strain or bonding. The perfect crystal was searched likewise, with 1 in DFT.", "known_errors": "This kind of calculation narrowly missed its check against measurements. r²SCAN gave 9 of 13 bindings within a factor of 1.5 (median error 18%), while H in Al, N in Fe, O in Ta and Ag in Al were 36 to 70% too weak. Differences between like cases had 13 of 16 signs right, but a median error of 53%, where 50% was allowed. That covers only the hosts Al, Fe, Ni, Cu, Ag, Ta and W. In a test with embedded-atom potentials, this cell bound a vacancy 1% more strongly in W and 7% more strongly in Fe than a cell over twice as wide. In 5 DFT repeats, a line at least half as long again changed the binding by 0.015 eV (3%) on average. In 11 random cases, a search twice as wide and from another seed changed none by over 0.03 eV (3%). On nine bindings in Al, Cu, Mo and W, eight of them in smaller cells, r²SCAN in VASP differed by 0.012 eV (2%) on average, and by at most 0.035 eV (9%). On 27 in Al, Nb and Ta it differed by 0.029 eV (4%) on average, and most for Fe, whose moments differed too: by 0.12 eV (14%) in Ta, and by 0.23 eV in Nb, where our DFT code found no binding. In 58 tests of r²SCAN, PBEsol and RPBE on small cells, these settings gave forces within 0.5% of those at 600 eV with the default cores.", "doubts": ["Some of these results are doubtful; see the notes after them."], "binding_energy_eV": {"PBEsol": -0.1, "r²SCAN": -0.08, "RPBE": -0.08}, "agreement": "All find repulsion. They span 0.02 eV, or 23% of their mean size.", "by_place": {"about": "PBEsol's binding at each unlike place that it relaxed, on the relaxations' mesh, plus the finer meshes' change of the best place's binding. So the other rows can be 0.1 eV off.", "columns": ["x from the core's middle (Å)", "y", "the clean site's volume (% over the crystal's)", "nearest atoms", "binding (eV)"], "rows": [[1.5, 8.8, -0.6, "14 Nb at 2.77–3.31 Å", -0.1], [9.7, -9.7, 0.1, "14 Nb at 2.82–3.27 Å", 0.0, "between the dislocations"], [-5.3, -2.9, 0.3, "14 Nb at 2.79–3.34 Å", -0.19], [-2.7, 1.8, 0.8, "12 Nb at 2.71–3.22 Å", -0.34], [-1.2, -0.6, 2.8, "12 Nb at 2.74–3.33 Å", -0.35]]}, "structures_in_PBEsol": {"about": "Of the main states. Atoms are given in Å from the guest, with z along the line, and at the core y normal to {110}. The crystal's nearest neighbours are 2.83 Å apart. A Löwdin charge depends on its basis, and suits only a comparison of the two places.", "clean_core": {"atoms_unlike_the_crystal's_by_common_neighbour_analysis_in_2.83_ang_of_line": {"other": 3}}, "at_the_core": {"ang_from_the_core's_middle": 8.9, "clean_site's_Voronoi_volume_percent_over_the_crystal's": -0.6, "nearest_atoms": "14 Nb at 2.77–3.31 Å", "ang_off_its_site": 0.0, "host_atoms_that_moved_over_0.3_bonds": 0, "Lowdin_charge_e": 0.4, "moment_added_to_the_cell_muB": 0.0, "atoms": ["Pt 0.00 0.00 0.00", "Nb 2.64 0.00 0.82", "Nb -2.65 0.00 -0.80", "Nb -0.01 0.00 -2.82", "Nb 0.00 0.00 2.82", "Nb 1.30 2.33 -1.01", "Nb -1.31 2.33 1.01", "Nb -1.31 -2.32 1.03", "Nb 1.31 -2.33 -1.03", "Nb -1.31 -2.31 -1.79", "Nb 1.30 -2.32 1.79", "Nb 1.30 2.32 1.81", "Nb -1.31 2.31 -1.81", "Nb 2.61 0.00 -2.01", "Nb -2.62 0.00 2.03"]}, "in_the_perfect_crystal": {"nearest_atoms": "14 Nb at 2.82–3.25 Å", "ang_off_its_site": 0.0, "host_atoms_that_moved_over_0.3_bonds": 0, "Lowdin_charge_e": 0.39, "moment_added_to_the_cell_muB": 0.0, "atoms": ["Pt 0.00 0.00 0.00", "Nb 0.00 0.00 -2.82", "Nb 0.00 0.00 2.82", "Nb -2.67 0.00 -0.95", "Nb -1.34 -2.31 0.95", "Nb 1.34 2.31 -0.95", "Nb 2.67 0.00 0.95", "Nb 1.34 -2.31 -0.95", "Nb -1.33 2.31 0.95", "Nb -1.32 -2.30 -1.88", "Nb 1.32 2.30 1.88", "Nb -2.65 0.00 1.88", "Nb 1.33 -2.30 1.88", "Nb 2.65 0.00 -1.88", "Nb -1.33 2.30 -1.88"]}}, "notes_on_the_results": {"doubts": ["The defect is hardly bound or is repelled, so the value is only that of the best place tried, 9 Å from the core's middle, and would tend to zero farther out."]}, "run_times": ["PBEsol relaxation of the host alone in the dipole's cell, with a search for lower electronic states, in our DFT code (405 atoms): 86 s on one H200.", "a search of a defect's sites and shapes, with the learned potential PET-MAD, 2 runs (216 to 405 atoms): 66 to 71 s each on 16 vCPUs (Intel Xeon).", "PBEsol relaxation of the defect in the dipole's cell, with a search for lower electronic states, in our DFT code, 5 runs (405 atoms): 80 to 84 s each on one H100.", "PBEsol single point of the host alone in the dipole's cell, on a finer mesh, in our DFT code (405 atoms): 27 s on one H200.", "PBEsol single point of the defect in the dipole's cell, on a finer mesh, in our DFT code (405 atoms): 30 s on one H100.", "r²SCAN single point of the defect in the dipole's cell, with a search for lower electronic states, in our DFT code (405 atoms): 129 s on one H100.", "r²SCAN single point of the host alone in the dipole's cell, with a search for lower electronic states, in our DFT code (405 atoms): 124 s on one H100.", "RPBE single point of the defect in the dipole's cell, with a search for lower electronic states, in our DFT code (405 atoms): 74 s on one H100.", "RPBE single point of the host alone in the dipole's cell, with a search for lower electronic states, in our DFT code (405 atoms): 76 s on one H200.", "PBEsol relaxation of the host alone in the perfect supercell, with a search for lower electronic states, in our DFT code (216 atoms): 707 s on 16 vCPUs (AMD EPYC).", "PBEsol relaxation of the defect in the perfect supercell, with a search for lower electronic states, in our DFT code (216 atoms): 28 s on one H100.", "PBEsol single point of the host alone in the perfect supercell, on a finer mesh, in our DFT code (216 atoms): 22 s on one H200.", "PBEsol single point of the defect in the perfect supercell, on a finer mesh, in our DFT code (216 atoms): 21 s on one H100.", "r²SCAN single point of the defect in the perfect supercell, with a search for lower electronic states, in our DFT code (216 atoms): 42 s on one H100.", "r²SCAN single point of the host alone in the perfect supercell, with a search for lower electronic states, in our DFT code (216 atoms): 1,597 s on 16 vCPUs (AMD EPYC).", "RPBE single point of the defect in the perfect supercell, with a search for lower electronic states, in our DFT code (216 atoms): 26 s on one H100.", "RPBE single point of the host alone in the perfect supercell, with a search for lower electronic states, in our DFT code (216 atoms): 891 s on 16 vCPUs (AMD EPYC)."]}